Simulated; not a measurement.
{"reaction": "TiCpCl3 + CH3OH → Ti(CH3O)CpCl2 + HCl", "what": "Protolysis in the gas: the CH3O of CH3OH takes the place of Cl on Ti, and that leaves with its H.", "abbreviations": {"Cp": "cyclopentadienyl, C5H5"}, "about": "One reaction of two uncharged molecules in the gas. The first is a precursor for atomic layer or chemical vapour deposition, a fragment of one or the product of its earlier exchanges, and the other a co-reactant, etchant, by-product or radical that it may meet. Such reactions run where doses overlap, and are only analogues of those on a surface. The reaction was listed by rule, so the same pair may react faster in another way, and its molecules may never have been made. Each is taken as a monomer, though some, such as BH3 and many of Al's, dimerise. Formulas show which atoms are joined, and no multiple bonds.", "method": {"program": "PySCF 2.15.1, in Gaussian basis sets with density fitting. Elements beyond Kr have scalar-relativistic core potentials, and lighter ones no relativity.", "search": "The learned potential OrbMol-v2 searched each molecule's shapes, conformers and spins. It sought the path from random guesses with the bonds half made, and by drawing the free molecules together, and followed each saddle down on both sides. Isomers of one complex are taken to interconvert freely.", "structures": "The lowest few forms of each molecule and the lowest path's saddles were relaxed in ωB97X-D3(BJ), in def2-TZVP with def2-SVP on C and H. So were that path's intermediates, and the reactants' complex and the deepest one where the potential binds them by over 34 kJ/mol, in one whole spin. That functional also gave the harmonic vibrations (by finite differences), the dipoles, the Mayer bond orders and the Hirshfeld charges, whose free atoms are spherical, spin-restricted Hartree–Fock ones.", "energies": "Single points on those structures in def2-TZVPD, with no counterpoise correction. ωB97M-V is the main method, and each molecule has the spin that is lowest in it. Open shells are unrestricted, and so is a singlet saddle, pair's complex or molecule with a partly filled d shell, where ωB97X-D3(BJ) finds that lower. Those states were tested for stability only in that functional, from which the others start. The d⁰ molecules of Cr, Ru and Os were tested too, unless a doubt says otherwise, but are taken as open shells only where all four functionals prefer that by 8 kJ/mol or more, since exact exchange favours it. Other singlet molecules are restricted and untested. r²SCAN has no exact exchange, and usually puts barriers too low. Spin–orbit coupling is left out, but for the levels of free O, OH and halogen atoms, which are from separate first-order PBE0 runs in our DFT code.", "CCSD(T)": "On restricted Hartree–Fock orbitals with a frozen core, in def2-TZVPP, plus MP2's change on going to def2-QZVPP. It isn't extrapolated to a complete basis. Transition metals' outer s and p shells, and the d shells of Ga to Br and In to I, are correlated in these valence bases with no counterpoise correction, which overbinds their saddles and complexes (by up to 26 kJ/mol, or 39%, in a few tests in MP2).", "thermal_terms": "Ideal gases at 1 bar, of rigid rotors with unscaled harmonic vibrations, each in one conformer. The entropy of modes under about 100 cm⁻¹ is damped by Grimme's formula. All the methods share these terms.", "rates": "Transition-state theory from the free reactants over each saddle, with Eckart's tunnelling. That is in series with their meeting, as hard spheres 5 Å across, and with the products' parting, by detailed balance with such a meeting (or for a single product, with its falling apart at kT/h). They're forward rates, in the limit of high pressure, with any complex in a steady state. An error of 10 kJ/mol changes one eightfold at 300 °C. The shared entropies' error can be tenfold too, and isn't in the spread."}, "known_errors": ["Against measurements on small molecules, ωB97M-V missed three of our five marks. Its reaction enthalpies are off by 7 kJ/mol on average (8%) in 27 cases with no transition metal, which passed, and by 20 (24%) in 14 with one, which missed. Its 16 rates of abstraction are off threefold on average, which passed. Its 12 other rates are off twentyfold, and their changes between like cases by 106%, which missed. The worst are its only two of transition metals: Ti(NMe2)4 with NH3 is ten million times too slow, for no known reason, and Fe(CO)4 with H2, which changes spin, 20,000 times too fast. Its 20 activation energies are off by 7 kJ/mol (42%), which missed. In that order CCSD(T), which lacks that Ti case, is off by 6%, 16%, elevenfold, eightfold and 21%. Four more cases have no calculated rate. Nearly all the rates are of silanes and germanes, and none is of Mo, W, Ru, Rh or Ir, nor of an exchange between centres, a silylation, an addition to an oxo or a transfer of O.", "In 47 random cases with a rate, most of them small, a separate search from other random starts gave one over ten times higher in 1 (2%), by 300,000 times, and over ten times lower in 2.", "DFT refines only the potential's lowest saddle for a stage, unless that fails. "], "molecules": {"TiCpCl3": {"spin": "singlet", "reacting_bonds": ["Ti–Cl 2.21 Å, order 1.14"], "dipole_D": 4.82, "symmetry_number": 1}, "CH3OH": {"spin": "singlet", "reacting_bonds": ["H–O 0.96 Å, order 0.98"], "dipole_D": 1.78, "symmetry_number": 1}, "Ti(CH3O)CpCl2": {"spin": "singlet", "reacting_bonds": ["Ti–O 1.75 Å, order 1.12"], "dipole_D": 5.36, "symmetry_number": 1}, "HCl": {"spin": "singlet", "reacting_bonds": ["H–Cl 1.28 Å, order 0.99"], "dipole_D": 1.26, "symmetry_number": 1}}, "reaction_enthalpy_at_298_K_kJ_mol": {"ωB97M-V": -1.2, "PW6B95-D3(BJ)": 3.1, "PBE0-D3(BJ)": 4.2, "r²SCAN-D4": -1.9, "CCSD(T)": -2.6, "range": "6.8 kJ/mol, of values near zero", "signs": "differ"}, "of_which_zero_point_kJ_mol": -10.3, "reaction_entropy_at_298_K_J_mol_K": -30.5, "ωB97M-V_reaction_free_energy_at_1_bar_kJ_mol": {"100 °C": 10.7, "200 °C": 14.3, "300 °C": 17.8, "400 °C": 21.4}, "paths": [{"whole_spin": "singlet", "tries": 176, "path": "The lowest found. A lower one may exist.", "stages": [{"saddle_between": "the reactants' complex and the products' complex, by descents in DFT", "imaginary_mode_cm-1": "289i", "enthalpy_over_the_free_reactants_at_298_K_kJ_mol": {"ωB97M-V": 30.1, "PW6B95-D3(BJ)": 33.9, "PBE0-D3(BJ)": 28.1, "r²SCAN-D4": 20.9, "range": "13.0 kJ/mol, 46% of their mean size", "signs": "agree"}, "of_which_zero_point_kJ_mol": -5.6, "entropy_at_298_K_J_mol_K": -183.2, "parting": ["Ti–Cl 3.15 Å, order 0.32", "H–O 1.14 Å, order 0.51"], "forming": ["Ti–O 1.97 Å, order 0.65", "H–Cl 1.61 Å, order 0.48"], "charge_on_the_first_reactants_atoms_e": -0.09, "structure_Å": "Ti 0.00 0.00 0.00; C -1.26 1.20 1.55; H -2.19 1.65 1.23; C 0.02 1.79 1.47; H 0.26 2.76 1.05; C 0.98 0.84 1.92; H 2.06 0.98 1.92; C 0.28 -0.34 2.28; H 0.73 -1.28 2.60; C -1.10 -0.12 2.05; H -1.89 -0.86 2.18; Cl -0.89 -2.02 -0.29; Cl 2.29 1.99 -0.85; Cl -1.06 1.06 -1.60; C 2.06 -1.48 -1.62; H 1.69 -2.49 -1.39; H 1.56 -1.09 -2.51; H 3.15 -1.50 -1.78; O 1.80 -0.64 -0.48; H 2.23 0.39 -0.66"}]}], "rates": {"°C": [100, 200, 300, 400], "log10_rate_constant_cm3_per_molecule_and_s": {"ωB97M-V": [-20.3, -19.3, -18.6, -18.1], "PW6B95-D3(BJ)": [-20.8, -19.7, -18.9, -18.4], "PBE0-D3(BJ)": [-20.0, -19.1, -18.4, -18.0], "r²SCAN-D4": [-19.0, -18.3, -17.8, -17.4], "range": [1.8, 1.4, 1.1, 1.0]}, "ωB97M-V_log10_chance_per_collision": [-10.9, -9.9, -9.3, -8.9], "ωB97M-V_limited_at_300_°C_by": "a saddle", "ωB97M-V_tunnelling_factor_at_the_highest_saddle": [1.1, 1.0, 1.0, 1.0]}, "run_times": ["search over shapes, conformers and spins, with the learned potential OrbMol-v2, 4 runs (2 to 18 atoms): 10 to 116 s each on 4 vCPUs (AMD EPYC).", "ωB97X-D3(BJ) relaxations and vibrations, and single points in four functionals, in PySCF, 2 runs (14 to 18 atoms): 940 to 1,465 s each on 8 vCPUs (AMD EPYC).", "ωB97X-D3(BJ) relaxations and vibrations, and single points in four functionals, in PySCF, 2 runs (2 to 6 atoms): 8 to 31 s each on 4 vCPUs (AMD EPYC).", "search for a reaction's path, with the learned potential OrbMol-v2, 2 runs (20 atoms): 515 to 671 s each on 16 vCPUs (AMD EPYC, Intel Xeon).", "ωB97X-D3(BJ) saddle search and vibrations, and single points in four functionals, in PySCF (20 atoms): 2,949 s on 16 vCPUs (AMD EPYC).", "CCSD(T) in a triple-zeta basis, and MP2 in that and a quadruple-zeta one, in PySCF, 2 runs (14 to 18 atoms): 2,905 to 7,892 s each on 32 vCPUs (AMD EPYC).", "CCSD(T) in a triple-zeta basis, and MP2 in that and a quadruple-zeta one, in PySCF, 2 runs (2 to 6 atoms): 4 to 21 s each on 4 vCPUs (AMD EPYC)."]}